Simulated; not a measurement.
{"series": "Adsorption of the compounds SiX4 on a free monolayer of MoS₂, with one top S in 16 missing, beyond DFT", "what_changes": "the ligands", "about": "These values are gathered from the members' own records, and the series may have further members that aren't given here. A pair of members is compared in the methods that have both. The methods disagree on it if two put it in opposite orders, each by more than any stated margin, and it's otherwise too close to tell if one is within that margin. Signs are counted likewise. A percentage is null where the mean size is within the margin. Agreement between methods doesn't show that they're right.", "quantities": [{"quantity": "adsorption energy, in eV", "methods_and_checks": ["Plane-wave PAW DFT, with one adsorbate in a periodic slab's cell. A learned potential proposed the poses, r²SCAN+rVV10 relaxed the best, and the other functionals took its lowest structure, which they relaxed again on metals and left as it was elsewhere, so another form may be lower in them. Each value is for the lowest structure found in which the adsorbate stays whole, counted from the clean slab and the free adsorbate, and is negative for binding. A member that reacted in every start, or in effect in its lowest structure, is missing. Reactions weren't searched for and no barrier was calculated, so a member with no remark on a lower product may be only metastable too. Members can also differ in their cell, as each one's coverage shows, and unlike surfaces in their slab's thickness and in how fully they're ended. The methods beyond DFT are single points on r²SCAN+rVV10's structures. The RPA takes the whole slab and PBEsol's orbitals, and rSE adds renormalised single excitations. A CCSD(T)-corrected value is RPA+rSE's on the slab, or failing that r²SCAN+rVV10's, plus CCSD(T)'s difference from it on a capped cluster."], "members": [{"member": "SiH4", "note": "0.7 per nm²; no bond to the surface; in r²SCAN+rVV10 its class is unchecked against measurements; in RPA+rSE its class is unchecked against measurements", "RPA+rSE": -0.18, "RPA": -0.14, "r²SCAN+rVV10": -0.18, "rev-vdW-DF2": -0.19, "RPBE-D3": -0.21, "HSE06-D3": -0.3, "ωB97M-V": -0.23}, {"member": "SiCl4", "note": "0.7 per nm²; no bond to the surface; in r²SCAN+rVV10 its class is unchecked against measurements; in RPA+rSE its class is unchecked against measurements", "RPA+rSE": -0.41, "RPA": -0.37, "r²SCAN+rVV10": -0.43, "rev-vdW-DF2": -0.41, "RPBE-D3": -0.48, "HSE06-D3": -0.68, "ωB97M-V": -0.54}], "agreement": {"margin": 0.05, "all methods": {"on_each_member's_sign": {"agree": 2, "disagree": 0}, "on_each_pair's_order": {"agree": 1, "disagree": 0}}, "RPA against RPA+rSE": {"on_each_member's_sign": {"agree": 2, "disagree": 0}, "on_each_pair's_order": {"agree": 1, "disagree": 0}, "mean_difference": 0.04, "mean_absolute_difference_as_percent_of_the_mean_size": 13.6, "mean_absolute_difference_in_changes_between_members_as_percent_of_their_mean_size": 0.0}, "r²SCAN+rVV10 against RPA+rSE": {"on_each_member's_sign": {"agree": 2, "disagree": 0}, "on_each_pair's_order": {"agree": 1, "disagree": 0}, "mean_difference": -0.01, "mean_absolute_difference_as_percent_of_the_mean_size": 3.4, "mean_absolute_difference_in_changes_between_members_as_percent_of_their_mean_size": 8.7}, "rev-vdW-DF2 against RPA+rSE": {"on_each_member's_sign": {"agree": 2, "disagree": 0}, "on_each_pair's_order": {"agree": 1, "disagree": 0}, "mean_difference": -0.005, "mean_absolute_difference_as_percent_of_the_mean_size": 1.7, "mean_absolute_difference_in_changes_between_members_as_percent_of_their_mean_size": 4.3}, "RPBE-D3 against RPA+rSE": {"on_each_member's_sign": {"agree": 2, "disagree": 0}, "on_each_pair's_order": {"agree": 1, "disagree": 0}, "mean_difference": -0.05, "mean_absolute_difference_as_percent_of_the_mean_size": 16.9, "mean_absolute_difference_in_changes_between_members_as_percent_of_their_mean_size": 17.4}, "HSE06-D3 against RPA+rSE": {"on_each_member's_sign": {"agree": 2, "disagree": 0}, "on_each_pair's_order": {"agree": 1, "disagree": 0}, "mean_difference": -0.195, "mean_absolute_difference_as_percent_of_the_mean_size": 66.1, "mean_absolute_difference_in_changes_between_members_as_percent_of_their_mean_size": 65.2}, "ωB97M-V against RPA+rSE": {"on_each_member's_sign": {"agree": 2, "disagree": 0}, "on_each_pair's_order": {"agree": 1, "disagree": 0}, "mean_difference": -0.09, "mean_absolute_difference_as_percent_of_the_mean_size": 30.5, "mean_absolute_difference_in_changes_between_members_as_percent_of_their_mean_size": 34.8}}}]}